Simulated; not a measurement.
{"material": "C2/m Al₂O₃(100) on Pnma SrHfO₃(010)", "family": "junctions of semiconductors and insulators", "design": {"substrate": "SrHfO3", "film": "Al2O3 C2/m", "fit": 1}, "method": "One abrupt interface between two stoichiometric slabs in vacuum, at 0 K, with the film strained to the substrate. Indices are on the axes of each space group's standard setting. Each crystal was relaxed beforehand in r²SCAN+rVV10 in VASP. The learned potential PET-MAD ranked its faces and endings, and with D3 chose the arrangement, and but for magnetic metals and some other magnets set the film's thinning and inner displacements and each slab's far face, which DFT holds as they are. r²SCAN+rVV10 in our DFT code (PAW, 480 eV, dipole correction) relaxed up to 6 Å on each side of the interface, and the same atoms of each slab alone, for up to three pairs of endings. The values are those of the pair with the highest work of separation less the cost of its two cuts, which is the potential's less what the bare slabs gain in DFT. Band edges are those of the unstrained bulk crystals in HSE06, plus any spin–orbit shift from r²SCAN in VASP, lined up by the atoms' potentials in each slab's middle, and followed to the interface along any field there.", "check_against_measurements": {"summary": "The valence offsets were compared with published measurements on 103 pairs, whatever face was measured, and the conduction offsets on 40, many of them derived from measured gaps. They were 0.91 and 0.93 eV off (root mean square). Half of the valence offsets were within 0.38 eV, but 19 missed by over 1 eV, and the worst by 3.9 eV. Sorted afterwards, those with a face that is said to be made neutral by a partly filled plane, or with a warning of a field, did no better than predicting no change, and those with a gap of over 6 eV were about 1.2 eV off. The work and the dipole are unchecked. About a fifth of the library was added after this comparison: most of its magnets, ordered alloys and semimetals, every crystal of over 24 atoms, and those with Pr, Nd or a noble gas.", "properties": {"valence offset": {"bar": "missed, with a mean error in a change of 0.92 eV, against a bar of 0.35 and 1.76 for predicting no change", "least_change_taken_as_resolved": "0.95 eV"}, "conduction offset": {"bar": "missed, with a mean error in a change of 0.70 eV, against a bar of 0.35 and 1.42 for predicting no change", "least_change_taken_as_resolved": "0.95 eV"}}}, "known_limit": "Our DFT code often warns that a k-mesh, which is shifted off Γ, lacks the crystal's symmetry. For 107 bulk crystals with that warning, the HSE06 gaps were within 0.1 eV of VASP's. Its effect on the slabs is untested.", "warnings": ["Nothing tests how far the two crystals would react in time, or whether this interface could be grown. Other faces, endings or oxygen contents can give very different values."], "substrate": {"formula": "SrHfO3", "space_group": "Pnma", "lattice_lengths_A": [5.779, 8.146, 5.761], "face": "(010)", "cells_in_the_ending": 1, "outer_planes_before_relaxing": "Hf₂O₂, O₂ at 0.6 Å, Sr₂O₂ at 2.3 Å", "on_the_relaxed_bare_face": "each element's outermost atom lies at a depth of 0.0 Å for O, 0.3 Å for Hf and 2.1 Å for Sr", "hse06_gap_eV": 5.74, "r2scan_rvv10_gap_without_spin_orbit_coupling_eV": 4.77, "spin_orbit_coupling_included": true, "bare_ionisation_energy_eV": 6.8, "bare_electron_affinity_eV": 1.06}, "film": {"formula": "Al2O3", "space_group": "C2/m", "lattice_lengths_A": [11.754, 2.903, 5.61], "face": "(100)", "cells_in_the_ending": 1, "outer_planes_before_relaxing": "AlO₂, Al at 0.9 Å, O₂ at 2.0 Å", "on_the_relaxed_bare_face": "each element's outermost atom lies at a depth of 0.0 Å for O and 0.3 Å for Al", "note": "The lattice lengths are the unstrained crystal's, and the bare levels the strained film's.", "hse06_gap_eV": 6.64, "r2scan_rvv10_gap_without_spin_orbit_coupling_eV": 5.57, "spin_orbit_coupling_included": false, "bare_ionisation_energy_eV": 7.93, "bare_electron_affinity_eV": 1.3}, "fit": "2 cells of Al₂O₃(100) on 1 of SrHfO₃(010), with [001] along [001], in 33.3 Å² and 130 atoms; the film is strained by +2.7% and −0.5% in the plane and −1.3% along its normal", "values": {"valence_offset_eV": 0.07, "conduction_offset_eV": 0.97, "work_of_separation_J_per_m2": 2.12, "shortest_distance_across_A": 1.93, "interface_dipole_eV": 1.2, "alignment": "between types I and II, as the two valence edges are nearly level"}, "standard_errors": {}, "definitions": {"valence_offset_eV": "The film's valence edge less the substrate's.", "conduction_offset_eV": "The film's conduction edge less the substrate's.", "work_of_separation_J_per_m2": "The energy to part the interface into two relaxed slabs, with the film still strained.", "shortest_distance_across_A": "The shortest distance between an atom of the substrate and one of the film.", "interface_dipole_eV": "How far joining raises the film's levels against the substrate's, from where a common vacuum level puts them."}, "search": ["the learned potential PET-MAD, with D3's dispersion, relaxed 32 placings of 2 pairs of endings, and has a work of separation of 2.12 J/m² for this one", "SrHfO₃ ends, before relaxing and in one cell of its face, in Hf₂O₂, O₂ at 0.6 Å, Sr₂O₂ at 2.3 Å", "Al₂O₃ ends, before relaxing and in one cell of its face, in AlO₂, Al at 0.9 Å, O₂ at 2.0 Å"], "other_endings": ["in the same DFT with SrHfO₃ ending in Sr₂O₂, Hf₂O₂ at 1.9 Å, O₂ at 2.3 Å, which ranks 1.31 J/m² behind: valence offset −0.70 eV, conduction offset +0.19 eV, dipole +1.96 eV and work of separation 0.81 J/m², with a bare ionisation energy of 5.27 eV for SrHfO₃ and Al–O nearest across (its joined cell's furthest atom, of Al, moved 0.32 Å)"], "bonding": "shortest distance across 1.93 Å (Al–O, the film's atom first); contacts within 1.17 times their covalent radii and 0.7 Å of both atoms' shortest: Al–O 6.0 per nm² at 1.93 Å, O–Hf 6.0 per nm² at 2.17–2.18 Å", "structure": {"cell_A": [[5.761, 0.0, 0.0], [0.0, 5.779, 0.0], [0.0, 0.0, 56.0]], "symbols": "Sr Sr O O O O Hf Hf O O Sr Sr O O O O Hf Hf O O Sr Sr O O O O Hf Hf O O Sr Sr O O O O Hf Hf O O Sr Sr O O O O Hf Hf O O O O Al Al O O Al Al O O O O Al Al O O Al Al O O O O Al Al O O Al Al O O O O Al Al O O Al Al O O O O Al Al O O Al Al O O O O Al Al O O Al Al O O O O Al Al O O Al Al O O O O Al Al O O Al Al O O", "substrate_atoms": 50, "positions_from_the_learned_potential_A": [[3.0, 0.22, 7.53], [5.65, 3.11, 7.53], [3.24, 2.73, 7.39], [5.4, 5.62, 7.39], [1.18, 1.71, 9.15], [1.71, 4.6, 9.15], [0.01, 0.02, 9.39], [2.87, 2.91, 9.39], [4.58, 4.08, 9.67], [4.07, 1.19, 9.67], [2.9, 5.63, 11.48], [5.74, 2.74, 11.49], [2.5, 2.99, 11.47], [0.39, 0.1, 11.47], [4.14, 1.26, 13.21], [4.5, 4.15, 13.21], [2.88, 2.89, 13.5], [0.0, 0.0, 13.5], [1.62, 4.52, 13.79], [1.26, 1.63, 13.79], [2.85, 0.14, 15.54], [0.03, 3.03, 15.54], [3.27, 2.81, 15.54], [5.37, 5.7, 15.54], [1.26, 1.63, 17.28], [1.62, 4.52, 17.28], [0.0, 0.0, 17.57], [2.88, 2.89, 17.57], [4.5, 4.15, 17.87], [4.14, 1.26, 17.87], [2.91, 5.64, 19.61], [5.73, 2.75, 19.61], [2.49, 2.97, 19.61], [0.39, 0.08, 19.61], [4.14, 1.26, 21.33], [4.5, 4.15, 21.33], [2.88, 2.88, 21.64], [5.76, 5.77, 21.64], [1.62, 4.51, 21.95], [1.26, 1.62, 21.95], [2.85, 0.09, 23.72], [0.03, 2.98, 23.73], [3.32, 2.84, 23.68], [5.32, 5.73, 23.68], [1.41, 1.49, 25.31], [1.47, 4.38, 25.31], [0.03, 0.03, 25.65], [2.85, 2.92, 25.65], [4.34, 4.33, 26.03], [4.3, 1.44, 26.03], [4.01, 4.33, 48.61], [1.53, 4.33, 48.59], [2.78, 2.88, 48.35], [5.65, 4.33, 47.82], [5.63, 2.88, 46.81], [2.8, 2.88, 46.53], [2.76, 4.33, 45.56], [5.73, 2.88, 44.93], [1.16, 4.33, 44.83], [4.36, 4.33, 44.74], [5.57, 2.88, 43.0], [2.98, 5.78, 42.88], [4.19, 4.33, 42.83], [1.39, 2.89, 42.12], [1.33, 4.33, 41.13], [4.31, 4.33, 40.98], [4.25, 2.88, 39.99], [1.45, 4.33, 39.28], [2.65, 2.88, 39.23], [0.07, 0.0, 39.11], [1.27, 4.33, 37.37], [4.45, 4.33, 37.25], [5.65, 2.89, 37.2], [2.85, 4.33, 36.49], [2.79, 2.89, 35.5], [0.01, 2.88, 35.35], [5.71, 4.33, 34.36], [2.91, 2.88, 33.65], [4.12, 4.33, 33.6], [1.53, 4.34, 33.48], [2.74, 2.89, 31.73], [0.14, 5.78, 31.64], [1.36, 4.33, 31.58], [4.32, 2.89, 30.84], [4.29, 4.33, 29.85], [1.46, 4.33, 29.73], [1.54, 5.77, 28.76], [4.32, 4.34, 27.97], [5.75, 5.78, 27.82], [3.11, 5.77, 27.97], [4.01, 1.44, 48.61], [1.53, 1.44, 48.59], [2.78, 5.77, 48.35], [5.65, 1.44, 47.82], [5.63, 5.77, 46.81], [2.8, 5.77, 46.53], [2.76, 1.44, 45.56], [5.73, 5.77, 44.93], [1.16, 1.44, 44.83], [4.36, 1.44, 44.74], [5.57, 5.77, 43.0], [2.98, 2.89, 42.88], [4.19, 1.44, 42.83], [1.39, 0.0, 42.12], [1.33, 1.44, 41.13], [4.31, 1.44, 40.98], [4.25, 5.77, 39.99], [1.45, 1.44, 39.28], [2.65, 5.77, 39.23], [0.07, 2.89, 39.11], [1.27, 1.44, 37.37], [4.45, 1.44, 37.25], [5.65, 5.78, 37.2], [2.85, 1.45, 36.49], [2.79, 5.78, 35.5], [0.01, 5.77, 35.35], [5.71, 1.44, 34.36], [2.91, 5.77, 33.65], [4.12, 1.44, 33.6], [1.53, 1.45, 33.48], [2.74, 5.78, 31.73], [0.15, 2.89, 31.63], [1.36, 1.44, 31.58], [4.32, 5.78, 30.84], [4.29, 1.44, 29.85], [1.46, 1.44, 29.73], [1.34, 2.88, 28.77], [4.3, 1.45, 27.96], [5.52, 2.88, 28.0], [2.88, 2.89, 27.81]], "relaxed_positions_A": [[3.0, 0.22, 7.53], [5.65, 3.11, 7.53], [3.24, 2.73, 7.39], [5.4, 5.62, 7.39], [1.18, 1.71, 9.15], [1.71, 4.6, 9.15], [0.01, 0.02, 9.39], [2.87, 2.91, 9.39], [4.58, 4.08, 9.67], [4.07, 1.19, 9.67], [2.9, 5.63, 11.48], [5.74, 2.74, 11.49], [2.5, 2.99, 11.47], [0.39, 0.1, 11.47], [4.14, 1.26, 13.21], [4.5, 4.15, 13.21], [2.88, 2.89, 13.5], [0.0, 0.0, 13.5], [1.62, 4.52, 13.79], [1.26, 1.63, 13.79], [2.85, 0.14, 15.54], [0.03, 3.03, 15.54], [3.27, 2.81, 15.54], [5.37, 5.7, 15.54], [1.26, 1.63, 17.28], [1.62, 4.52, 17.28], [0.0, 0.0, 17.57], [2.88, 2.89, 17.57], [4.5, 4.15, 17.87], [4.14, 1.26, 17.87], [2.91, 5.64, 19.61], [5.73, 2.75, 19.61], [2.49, 2.97, 19.61], [0.39, 0.08, 19.61], [4.15, 1.27, 21.33], [4.49, 4.16, 21.33], [2.88, 2.88, 21.64], [5.76, 5.77, 21.64], [1.61, 4.5, 21.95], [1.27, 1.61, 21.95], [2.85, 0.09, 23.72], [0.03, 2.98, 23.72], [3.33, 2.84, 23.68], [5.31, 5.74, 23.68], [1.42, 1.49, 25.3], [1.47, 4.38, 25.3], [0.03, 0.03, 25.64], [2.85, 2.92, 25.64], [4.34, 4.33, 26.03], [4.31, 1.45, 26.03], [4.01, 4.33, 48.61], [1.53, 4.33, 48.59], [2.78, 2.89, 48.35], [5.65, 4.33, 47.82], [5.63, 2.88, 46.81], [2.8, 2.89, 46.54], [2.76, 4.33, 45.56], [5.73, 2.89, 44.93], [1.16, 4.33, 44.83], [4.36, 4.33, 44.74], [5.57, 2.88, 43.0], [2.99, 5.78, 42.88], [4.19, 4.33, 42.83], [1.39, 2.89, 42.12], [1.33, 4.34, 41.13], [4.31, 4.33, 40.98], [4.25, 2.88, 40.0], [1.45, 4.33, 39.28], [2.66, 2.88, 39.23], [0.07, 0.0, 39.11], [1.27, 4.33, 37.37], [4.45, 4.33, 37.25], [5.66, 2.89, 37.2], [2.85, 4.34, 36.49], [2.79, 2.89, 35.5], [0.01, 2.88, 35.35], [5.72, 4.33, 34.37], [2.91, 2.89, 33.65], [4.12, 4.33, 33.6], [1.53, 4.34, 33.48], [2.74, 2.89, 31.73], [0.14, 5.78, 31.63], [1.35, 4.34, 31.58], [4.32, 2.89, 30.83], [4.29, 4.34, 29.84], [1.46, 4.34, 29.73], [1.54, 5.78, 28.76], [4.32, 4.34, 27.95], [5.75, 5.78, 27.82], [3.1, 5.78, 27.96], [4.01, 1.44, 48.61], [1.53, 1.44, 48.59], [2.78, 5.78, 48.35], [5.65, 1.44, 47.82], [5.63, 5.77, 46.81], [2.8, 5.78, 46.54], [2.76, 1.44, 45.56], [5.73, 5.78, 44.93], [1.16, 1.44, 44.83], [4.36, 1.44, 44.74], [5.57, 5.77, 43.0], [2.99, 2.89, 42.88], [4.19, 1.44, 42.83], [1.39, 0.0, 42.12], [1.33, 1.45, 41.13], [4.31, 1.44, 40.98], [4.25, 5.77, 40.0], [1.45, 1.44, 39.28], [2.66, 5.77, 39.23], [0.07, 2.89, 39.11], [1.27, 1.44, 37.37], [4.45, 1.44, 37.25], [5.66, 5.78, 37.2], [2.85, 1.45, 36.49], [2.79, 5.78, 35.5], [0.01, 5.77, 35.35], [5.72, 1.44, 34.37], [2.91, 5.77, 33.65], [4.12, 1.44, 33.6], [1.53, 1.45, 33.48], [2.73, 5.78, 31.73], [0.15, 2.89, 31.63], [1.35, 1.44, 31.58], [4.32, 5.78, 30.84], [4.29, 1.45, 29.84], [1.46, 1.45, 29.73], [1.34, 2.89, 28.77], [4.31, 1.45, 27.95], [5.53, 2.89, 27.99], [2.89, 2.89, 27.81]], "largest_force_eV_per_A": 0.028}, "run_times": ["structure search with the learned potential PET-MAD and D3 (130 atoms): 493 s on 16 vCPUs (AMD EPYC).", "r²SCAN+rVV10 potentials and edges of a bulk crystal in our DFT code, 2 runs (10 to 20 atoms): 5 to 13 s each on 16 vCPUs (AMD EPYC, Intel Xeon).", "HSE06 band edges of a bulk crystal in our DFT code (20 atoms): 32 s on 60 vCPUs (AMD EPYC).", "HSE06 band edges of a bulk crystal in our DFT code (10 atoms): 27 s on 16 vCPUs (Intel Xeon).", "r²SCAN+rVV10 relaxation of a slab in our DFT code, 5 runs (50 to 130 atoms): 75 to 440 s each on 16 vCPUs (AMD EPYC, Intel Xeon).", "r²SCAN+rVV10 single point of a slab in our DFT code, 5 runs (50 to 130 atoms): 24 to 142 s each on 16 vCPUs (AMD EPYC, Intel Xeon)."]}